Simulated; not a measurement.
{"formula": "RaZrO3", "space_group": "Pm-3m", "property": "effective masses", "method": {"name": "r²SCAN without spin–orbit coupling or phonons, as the bare bands' conductivity masses, averaged over each edge's carriers at 300 K", "program": "The DFT code and BoltzTraP2 26.3.1", "known_error": "In our tests against HSE06 with spin–orbit coupling, r²SCAN's mean masses were 8% off for the electrons of 12 semiconductors and 13% off for the holes of nine, which were mostly too light."}, "notes": ["The distance to the next band is the least at one k-point, among the states within 0.1 eV of the edge.", "Spin–orbit coupling on its heavy atoms can change the masses markedly.", "The remaining notes are on the crystal's structure and ground state.", "Nearly all the compounds of Ra from which the hull is built are copies of like elements' compounds, so a missing competing phase is likelier than usual.", "The gap in r²SCAN is typically 20 to 30% too narrow, by our tests."], "values": {"electron_mass_mₑ": 0.58, "electron_density_of_states_mass_mₑ": 1.8, "effective_density_of_conduction_states_at_300_K_per_cm3": 6e+19, "conduction_bottom_at": "Γ", "distance_to_the_next_conduction_band_eV": 0.0, "hole_mass_mₑ": 2.2, "hole_density_of_states_mass_mₑ": 9.6, "effective_density_of_valence_states_at_300_K_per_cm3": 7.4e+20, "valence_top_at": "R", "distance_to_the_next_valence_band_eV": 0.0}, "structure": {"cell": {"a": 4.245}, "sites": [["Ra", "1a", 0, 0, 0], ["Zr", "1b", 0.5, 0.5, 0.5], ["O", "3c", 0, 0.5, 0.5]], "relaxed_in": "r²SCAN", "starting_structure": "a guess, made by putting other elements into another crystal's structure, with its cell estimated from like compounds, by learned potentials and a fit to DFT's volumes"}, "ground_state": {"method": "r²SCAN", "program": "dft", "energy_above_hull_meV_per_atom": 0, "magnetic_order": "none"}, "notes_on_the_results": {"notes": ["Three bands meet at the conduction bottom, to within 5 meV.", "Three bands meet at the valence top, to within 5 meV."]}, "run_times": {"this_property": ["r²SCAN single point with band energies, 6 runs (5 atoms, 108 k-points): from 3 s (bands at 40 k-points) to 10 s (bands at 320 k-points) on 4 vCPUs (AMD EPYC), summing to 36 s.", "BoltzTraP2, band interpolation and Boltzmann transport (5 atoms, 6 bands, 535 irreducible k-points): 32 s on 4 vCPUs (AMD EPYC).", "Together these used 4.5 vCPU-minutes."]}}